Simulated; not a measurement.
{"series": "Reactions of PtH(MeCp)(CH3)2 in the gas: exchange at Pt–CH3", "what_changes": "the other molecule", "about": "These values are gathered from the members' own records, and the series may have further members that aren't given here. A pair of members is compared in the methods that have both. The methods disagree on it if two put it in opposite orders, each by more than any stated margin, and it's otherwise too close to tell if one is within that margin. Signs are counted likewise. A percentage is null where the mean size is within the margin. Agreement between methods doesn't show that they're right.", "quantities": [{"quantity": "the reaction's enthalpy at 298 K, in kJ/mol", "methods_and_checks": ["Single points in def2-TZVPD in PySCF, on ωB97X-D3(BJ) structures (or in a few cases ωB97X-V's) that the learned potential OrbMol-v2 proposed, with harmonic thermal terms. Each is one reaction of free molecules in the gas, which was listed by rule, and the pair may react faster in another way. Against measurements on small molecules, ωB97M-V missed three of our five marks. Its reaction enthalpies are off by 7 kJ/mol on average (8%) in 27 cases with no transition metal, which passed, and by 20 (24%) in 14 with one, which missed. Its 16 rates of abstraction are off threefold on average, which passed. Its 12 other rates are off twentyfold, and their changes between like cases by 106%, which missed. The worst are its only two of transition metals: Ti(NMe2)4 with NH3 is ten million times too slow, for no known reason, and Fe(CO)4 with H2, which changes spin, 20,000 times too fast. Its 20 activation energies are off by 7 kJ/mol (42%), which missed. In that order CCSD(T), which lacks that Ti case, is off by 6%, 16%, elevenfold, eightfold and 21%. Four more cases have no calculated rate. Nearly all the rates are of silanes and germanes, and none is of Mo, W, Ru, Rh or Ir, nor of an exchange between centres, a silylation, an addition to an oxo or a transfer of O."], "members": [{"member": "PtH(MeCp)(CH3)2 + AlH3 → PtH2(MeCp)(CH3) + AlH2(CH3) (MeCp is methylcyclopentadienyl, C6H7)", "note": "Its own record has doubts.", "ωB97M-V": -67.2, "PW6B95-D3(BJ)": -64.3, "PBE0-D3(BJ)": -66.4, "r²SCAN-D4": -66.8}, {"member": "PtH(MeCp)(CH3)2 + BH3 → PtH2(MeCp)(CH3) + BH2CH3 (MeCp is methylcyclopentadienyl, C6H7)", "note": "Its own record has doubts.", "ωB97M-V": -78.9, "PW6B95-D3(BJ)": -77.1, "PBE0-D3(BJ)": -80.6, "r²SCAN-D4": -79.4}, {"member": "PtH(MeCp)(CH3)2 + H2 → PtH2(MeCp)(CH3) + CH4 (MeCp is methylcyclopentadienyl, C6H7)", "note": "Its own record has doubts.", "ωB97M-V": -80.1, "PW6B95-D3(BJ)": -78.6, "PBE0-D3(BJ)": -79.8, "r²SCAN-D4": -76.2}, {"member": "PtH(MeCp)(CH3)2 + SiH4 → PtH2(MeCp)(CH3) + SiH3CH3 (MeCp is methylcyclopentadienyl, C6H7)", "note": "Its own record has doubts.", "ωB97M-V": -63.4, "PW6B95-D3(BJ)": -60.0, "PBE0-D3(BJ)": -62.9, "r²SCAN-D4": -61.4}], "agreement": {"margin": 4.0, "all methods": {"on_each_member's_sign": {"agree": 4, "disagree": 0}, "on_each_pair's_order": {"agree": 4, "disagree": 0, "too_close_to_tell": 2}}, "PW6B95-D3(BJ) against ωB97M-V": {"on_each_member's_sign": {"agree": 4, "disagree": 0}, "on_each_pair's_order": {"agree": 4, "disagree": 0, "too_close_to_tell": 2}, "mean_difference": 2.4, "mean_absolute_difference_as_percent_of_the_mean_size": 3.3, "mean_absolute_difference_in_changes_between_members_as_percent_of_their_mean_size": 11.0}, "PBE0-D3(BJ) against ωB97M-V": {"on_each_member's_sign": {"agree": 4, "disagree": 0}, "on_each_pair's_order": {"agree": 4, "disagree": 0, "too_close_to_tell": 2}, "mean_difference": -0.025, "mean_absolute_difference_as_percent_of_the_mean_size": 1.1, "mean_absolute_difference_in_changes_between_members_as_percent_of_their_mean_size": 12.5}, "r²SCAN-D4 against ωB97M-V": {"on_each_member's_sign": {"agree": 4, "disagree": 0}, "on_each_pair's_order": {"agree": 4, "disagree": 0, "too_close_to_tell": 2}, "mean_difference": 1.45, "mean_absolute_difference_as_percent_of_the_mean_size": 2.3, "mean_absolute_difference_in_changes_between_members_as_percent_of_their_mean_size": 23.9}}}, {"quantity": "the enthalpy of the fastest path's highest saddle over the free reactants at 298 K, in kJ/mol", "methods_and_checks": ["Single points in def2-TZVPD in PySCF, on ωB97X-D3(BJ) structures (or in a few cases ωB97X-V's) that the learned potential OrbMol-v2 proposed, with harmonic thermal terms. Each is one reaction of free molecules in the gas, which was listed by rule, and the pair may react faster in another way. Against measurements on small molecules, ωB97M-V missed three of our five marks. Its reaction enthalpies are off by 7 kJ/mol on average (8%) in 27 cases with no transition metal, which passed, and by 20 (24%) in 14 with one, which missed. Its 16 rates of abstraction are off threefold on average, which passed. Its 12 other rates are off twentyfold, and their changes between like cases by 106%, which missed. The worst are its only two of transition metals: Ti(NMe2)4 with NH3 is ten million times too slow, for no known reason, and Fe(CO)4 with H2, which changes spin, 20,000 times too fast. Its 20 activation energies are off by 7 kJ/mol (42%), which missed. In that order CCSD(T), which lacks that Ti case, is off by 6%, 16%, elevenfold, eightfold and 21%. Four more cases have no calculated rate. Nearly all the rates are of silanes and germanes, and none is of Mo, W, Ru, Rh or Ir, nor of an exchange between centres, a silylation, an addition to an oxo or a transfer of O."], "members": [{"member": "PtH(MeCp)(CH3)2 + AlH3 → PtH2(MeCp)(CH3) + AlH2(CH3) (MeCp is methylcyclopentadienyl, C6H7)", "note": "Its own record has doubts.", "ωB97M-V": 28.0, "PW6B95-D3(BJ)": 16.9, "PBE0-D3(BJ)": 16.2, "r²SCAN-D4": 14.0}, {"member": "PtH(MeCp)(CH3)2 + BH3 → PtH2(MeCp)(CH3) + BH2CH3 (MeCp is methylcyclopentadienyl, C6H7)", "note": "Its own record has doubts.", "ωB97M-V": 68.5, "PW6B95-D3(BJ)": 58.4, "PBE0-D3(BJ)": 53.4, "r²SCAN-D4": 48.3}, {"member": "PtH(MeCp)(CH3)2 + H2 → PtH2(MeCp)(CH3) + CH4 (MeCp is methylcyclopentadienyl, C6H7)", "note": "Its own record has doubts.", "ωB97M-V": 186.2, "PW6B95-D3(BJ)": 187.2, "PBE0-D3(BJ)": 164.7, "r²SCAN-D4": 159.2}], "agreement": {"margin": 4.0, "all methods": {"on_each_member's_sign": {"agree": 3, "disagree": 0}, "on_each_pair's_order": {"agree": 3, "disagree": 0}}, "PW6B95-D3(BJ) against ωB97M-V": {"on_each_member's_sign": {"agree": 3, "disagree": 0}, "on_each_pair's_order": {"agree": 3, "disagree": 0}, "mean_difference": -6.73, "mean_absolute_difference_as_percent_of_the_mean_size": 7.9, "mean_absolute_difference_in_changes_between_members_as_percent_of_their_mean_size": 7.6}, "PBE0-D3(BJ) against ωB97M-V": {"on_each_member's_sign": {"agree": 3, "disagree": 0}, "on_each_pair's_order": {"agree": 3, "disagree": 0}, "mean_difference": -16.1, "mean_absolute_difference_as_percent_of_the_mean_size": 17.1, "mean_absolute_difference_in_changes_between_members_as_percent_of_their_mean_size": 6.1}, "r²SCAN-D4 against ωB97M-V": {"on_each_member's_sign": {"agree": 3, "disagree": 0}, "on_each_pair's_order": {"agree": 3, "disagree": 0}, "mean_difference": -20.4, "mean_absolute_difference_as_percent_of_the_mean_size": 21.6, "mean_absolute_difference_in_changes_between_members_as_percent_of_their_mean_size": 8.2}}}]}